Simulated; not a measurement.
{"material": "I4/mcm Ir₃Si(101) on P6₃mc CdBr₂(0001) [4H polytype]", "family": "metals on semiconductors and insulators", "design": {"substrate": "CdBr2", "film": "Ir3Si", "fit": 1}, "method": "One abrupt interface between two stoichiometric slabs in vacuum, at 0 K, with the film strained to the substrate. Indices are on the axes of each space group's standard setting. Each crystal was relaxed beforehand in r²SCAN+rVV10 in VASP. The learned potential PET-MAD ranked its faces and endings, and with D3 chose the arrangement, and but for magnetic metals and some other magnets set the film's thinning and inner displacements and each slab's far face, which DFT holds as they are. r²SCAN+rVV10 in our DFT code (PAW, 480 eV, dipole correction) relaxed up to 6 Å on each side of the interface, and the same atoms of each slab alone, for up to three pairs of endings. The values are those of the pair with the highest work of separation less the cost of its two cuts, which is the potential's less what the bare slabs gain in DFT. Band edges are those of the unstrained bulk crystals in HSE06, plus any spin–orbit shift from r²SCAN in VASP, lined up by the atoms' potentials in each slab's middle, and followed to the interface along any field there.", "check_against_measurements": {"summary": "The barriers were compared with published measurements on 249 pairs, whatever face was measured and with a pair's two barriers related by its measured gap, and were 0.45 eV off for electrons and 0.53 for holes (root mean square), with the largest misses on wide gaps. Their differences between two substrates under one metal beat predicting none, though for electrons only narrowly without the gaps of over 5 eV, but those between two metals on one substrate didn't: they were 0.44 eV off against 0.38, though 70% of those measured at 0.2 eV or more had the right sign. The works were compared with those of 62 pairs, mostly from liquid drops on ceramics or glass and then raised by 28% (the median by which the solid metals' calculated surface energies exceed their liquids' measured surface tensions), and were 0.76 J/m² too high on average, most of all on nitrides, SiC and diamond, and their differences were worse than predicting none (1.04 against 0.54 J/m²). The dipole is unchecked. Where two metals' barriers were calculated to differ by 0.65 eV or more, the measured difference was typically a third of that, so a ranking of metals is the calculation's, and may not hold in real contacts. The 25 electron barriers that were calculated at 0.6 eV or less, with 1.5 eV or more for holes, were 0.5 eV too low on average. About a fifth of the library was added after this comparison: most of its magnets, ordered alloys and semimetals, every crystal of over 24 atoms, and those with Pr, Nd or a noble gas. Eleven electron barriers with those metals, seven of them Cr's, were then 0.77 eV off, or 0.43 without Cr on BN, which was 2.2 eV too low. Three more were stopped unfinished.", "properties": {"electron barrier": {"bar": "missed, with an error in a change of substrate of 0.63 eV, against a bar of 0.40 and 1.31 for predicting no change", "least_change_taken_as_resolved": "0.65 eV"}, "hole barrier": {"bar": "missed, with an error in a change of substrate of 0.80 eV, against a bar of 0.40 and 1.71 for predicting no change", "least_change_taken_as_resolved": "0.8 eV"}}, "failed": {"a barrier's change between two metals on one substrate": "an error of 0.44 eV, against a bar of 0.40 and 0.38 for predicting no change", "work of separation": "an error in a change of 1.04 J/m², against a bar of 0.45 and 0.54 for predicting no change"}}, "known_limit": "Against measurements of liquid metals on crystals with a gap, this method's works of separation did worse than predicting no change. They are those of ideal, clean faces, and can be many times the measured ones, above all on diamond, SiC and nitrides.", "warnings": ["Nothing tests how far the two crystals would react in time, or whether this interface could be grown. Other faces, endings or oxygen contents can give very different values."], "substrate": {"formula": "CdBr2", "space_group": "P6_3mc", "lattice_lengths_A": [3.99, 3.99, 12.612], "face": "(0001)", "cells_in_the_ending": 1, "outer_planes_before_relaxing": "Br, Cd at 1.6 Å", "on_the_relaxed_bare_face": "each element's outermost atom lies at a depth of 0.0 Å for Br and 1.6 Å for Cd", "hse06_gap_eV": 3.89, "r2scan_rvv10_gap_without_spin_orbit_coupling_eV": 3.42, "spin_orbit_coupling_included": true, "bare_ionisation_energy_eV": 7.82, "bare_electron_affinity_eV": 3.94}, "film": {"formula": "Ir3Si", "space_group": "I4/mcm", "lattice_lengths_A": [5.228, 5.228, 7.962], "face": "(101)", "cells_in_the_ending": 1, "outer_planes_before_relaxing": "Ir₂Si, Ir at 0.6 Å, Ir₂Si at 2.4 Å, Ir at 2.8 Å", "on_the_relaxed_bare_face": "each element's outermost atom lies at a depth of 0.0 Å for Ir and 0.1 Å for Si", "note": "The lattice lengths are the unstrained crystal's, and the bare levels the strained film's.", "bare_work_function_eV": 5.18}, "fit": "4 cells of Ir₃Si(101) on 7 of CdBr₂(0001), with [010] along [5-4-10], in 96.5 Å² and 180 atoms; the film is strained by +1.0% and −4.0% in the plane and +2.0% along its normal", "values": {"electron_barrier_eV": 0.42, "hole_barrier_eV": 3.47, "work_of_separation_J_per_m2": 0.4, "shortest_distance_across_A": 2.85, "interface_dipole_eV": 0.83}, "standard_errors": {}, "definitions": {"electron_barrier_eV": "The substrate's conduction edge less the Fermi level.", "hole_barrier_eV": "The Fermi level less the substrate's valence edge.", "work_of_separation_J_per_m2": "The energy to part the interface into two relaxed slabs, with the film still strained.", "shortest_distance_across_A": "The shortest distance between an atom of the substrate and one of the film.", "interface_dipole_eV": "How far joining raises the film's levels against the substrate's, from where a common vacuum level puts them."}, "search": ["the learned potential PET-MAD, with D3's dispersion, relaxed 32 placings, and has a work of separation of 0.42 J/m² for this one", "CdBr₂ ends, before relaxing and in one cell of its face, in Br, Cd at 1.6 Å", "Ir₃Si ends, before relaxing and in one cell of its face, in Ir₂Si, Ir at 0.6 Å, Ir₂Si at 2.4 Å, Ir at 2.8 Å", "this CdBr₂ is the 4H polytype, with four planes of anions to a repeat"], "other_endings": [], "bonding": "shortest distance across 2.85 Å (Ir–Br, the film's atom first); contacts within 1.17 times their covalent radii and 0.7 Å of both atoms' shortest: Ir–Br 3.1 per nm² at 2.85–2.90 Å", "structure": {"cell_A": [[-1.995, 10.366, 0.0], [-7.98, -6.911, 0.0], [0.0, 0.0, 50.4]], "symbols": "Br Cd Br Br Cd Br Br Cd Br Br Cd Br Br Cd Br Br Cd Br Br Cd Br Br Cd Br Br Cd Br Br Cd Br Br Cd Br Br Cd Br Br Cd Br Br Cd Br Br Cd Br Br Cd Br Br Cd Br Br Cd Br Br Cd Br Br Cd Br Br Cd Br Br Cd Br Br Cd Br Br Cd Br Br Cd Br Br Cd Br Br Cd Br Br Cd Br Ir Ir Si Ir Ir Ir Si Ir Ir Ir Si Ir Ir Ir Si Ir Ir Ir Si Ir Ir Ir Si Ir Ir Ir Si Ir Ir Ir Si Ir Ir Ir Si Ir Ir Ir Si Ir Ir Ir Si Ir Ir Ir Si Ir Ir Ir Si Ir Ir Ir Si Ir Ir Ir Si Ir Ir Ir Si Ir Ir Ir Si Ir Ir Ir Si Ir Ir Ir Si Ir Ir Ir Si Ir Ir Ir Si Ir Ir Ir Si Ir Ir Ir Si Ir Ir Ir Si Ir", "substrate_atoms": 84, "positions_from_the_learned_potential_A": [[-5.98, -1.16, 7.11], [-3.99, -2.31, 8.67], [-5.98, -3.46, 10.23], [-3.99, -2.3, 13.38], [-5.98, -1.15, 14.95], [-5.98, -3.46, 16.52], [-5.98, -1.15, 19.68], [-3.99, -2.3, 21.25], [-5.98, -3.46, 22.82], [-4.15, -2.23, 26.0], [-5.98, -1.08, 27.73], [-6.02, -3.69, 29.25], [-7.98, 2.3, 7.11], [-5.98, 1.15, 8.67], [-7.98, -0.0, 10.23], [-5.98, 1.15, 13.38], [-7.98, 2.3, 14.95], [-7.98, 0.0, 16.52], [-7.98, 2.3, 19.68], [-5.98, 1.15, 21.25], [-7.98, 0.0, 22.82], [-6.01, 1.1, 25.93], [-7.98, 2.38, 27.32], [-7.83, 0.24, 29.23], [-3.99, 2.3, 7.11], [-1.99, 1.15, 8.67], [-3.99, -0.0, 10.23], [-2.0, 1.15, 13.38], [-3.99, 2.3, 14.95], [-3.99, 0.0, 16.52], [-3.99, 2.3, 19.68], [-2.0, 1.15, 21.25], [-3.99, 0.0, 22.82], [-2.05, 1.26, 25.97], [-4.09, 2.37, 27.44], [-3.97, 0.1, 29.15], [-5.98, 5.75, 7.11], [-3.99, 4.6, 8.67], [-5.98, 3.45, 10.23], [-3.99, 4.61, 13.38], [-5.98, 5.76, 14.95], [-5.98, 3.46, 16.52], [-5.98, 5.76, 19.68], [-3.99, 4.61, 21.25], [-5.98, 3.46, 22.82], [-4.02, 4.64, 25.85], [-6.01, 5.77, 27.38], [-6.05, 3.52, 28.94], [-7.98, -4.61, 7.11], [-7.98, 4.6, 8.67], [-2.0, 10.36, 10.23], [-7.98, 4.61, 13.38], [-7.98, -4.61, 14.95], [0.0, 0.0, 16.52], [-7.98, -4.61, 19.68], [-7.98, 4.61, 21.25], [0.0, 0.0, 22.82], [-8.07, 4.71, 25.88], [-8.05, -4.6, 27.57], [-0.05, -0.04, 28.95], [-1.99, 5.75, 7.11], [-7.98, -2.31, 8.67], [-2.0, 3.45, 10.23], [-7.98, -2.3, 13.38], [-2.0, 5.76, 14.95], [-2.0, 3.46, 16.52], [-2.0, 5.76, 19.68], [-7.98, -2.3, 21.25], [-2.0, 3.46, 22.82], [-7.99, -2.25, 26.18], [-2.12, 5.83, 27.45], [-2.24, 3.68, 29.21], [-1.99, -1.16, 7.11], [-1.99, 8.06, 8.67], [-3.99, 6.91, 10.23], [-2.0, 8.06, 13.38], [-2.0, -1.15, 14.95], [-3.99, 6.91, 16.52], [-2.0, -1.15, 19.68], [-2.0, 8.06, 21.25], [-3.99, 6.91, 22.82], [-2.0, 8.07, 25.89], [-2.05, -1.11, 27.39], [-4.05, 7.0, 28.96], [-5.39, 7.09, 43.29], [-6.1, -2.85, 43.12], [-6.64, 0.0, 43.25], [-4.4, -0.78, 42.96], [-5.71, 0.97, 41.19], [-2.99, -2.14, 40.91], [-3.45, 0.26, 41.01], [-5.63, -1.69, 40.71], [-7.17, 1.37, 39.0], [-4.81, 0.08, 38.75], [-4.34, -2.35, 38.76], [-7.08, -1.31, 38.48], [-3.41, -1.3, 36.8], [-5.68, -2.68, 36.51], [-6.13, -0.24, 36.53], [-5.32, 6.4, 36.27], [-4.86, -0.9, 34.56], [-4.52, 8.17, 34.36], [-3.07, 0.62, 34.24], [-4.79, -3.6, 34.07], [-6.03, -1.79, 32.34], [-4.35, 0.28, 32.1], [-3.78, -2.62, 32.1], [-7.07, 0.67, 31.84], [-8.38, -1.55, 43.29], [-3.11, 5.79, 43.12], [-3.65, 8.64, 43.25], [-9.39, 0.95, 42.96], [-2.71, 9.61, 41.19], [-7.98, -0.42, 40.91], [-8.44, 1.99, 41.01], [-2.64, 6.95, 40.71], [-2.19, -0.35, 39.0], [-1.82, 8.72, 38.75], [-1.35, 6.29, 38.76], [-4.09, 7.33, 38.48], [-8.4, 0.43, 36.8], [-2.69, 5.96, 36.53], [-3.15, 8.4, 36.54], [-8.31, -2.24, 36.27], [-1.88, 7.72, 34.59], [-7.52, -0.46, 34.32], [-8.03, 2.35, 34.27], [-1.84, 5.04, 34.09], [-3.05, 6.83, 32.32], [-9.35, 2.01, 32.21], [-8.79, -0.9, 32.14], [-2.05, -1.05, 31.99], [-4.39, 1.91, 43.29], [-7.1, 2.33, 43.12], [-7.64, 5.19, 43.25], [-5.4, 4.41, 42.96], [-6.7, 6.15, 41.19], [-3.99, 3.04, 40.91], [-4.45, 5.45, 41.01], [-6.63, 3.5, 40.71], [-6.18, -3.81, 39.0], [-5.81, 5.26, 38.75], [-5.34, 2.84, 38.76], [-8.08, 3.87, 38.48], [-4.41, 3.88, 36.8], [-6.67, 2.49, 36.51], [-7.14, 4.93, 36.54], [-4.31, 1.22, 36.24], [-5.9, 4.26, 34.58], [-3.55, 3.01, 34.28], [-4.06, 5.78, 34.29], [-5.83, 1.58, 34.02], [-7.07, 3.38, 32.3], [-5.27, 5.38, 32.2], [-4.78, 2.65, 32.07], [-5.97, -4.45, 31.81], [-9.38, 3.63, 43.29], [-2.11, 0.6, 43.12], [-2.65, 3.46, 43.25], [-8.39, -4.23, 42.96], [-1.72, 4.42, 41.19], [-6.98, -5.6, 40.91], [-7.44, -3.19, 41.01], [-1.64, 1.77, 40.71], [-3.18, 4.83, 39.0], [-0.82, 3.54, 38.75], [-0.35, 1.11, 38.76], [-3.09, 2.15, 38.48], [-7.4, -4.76, 36.8], [-1.69, 0.76, 36.55], [-2.16, 3.21, 36.55], [-9.29, 2.95, 36.26], [-0.91, 2.54, 34.61], [-6.53, -5.6, 34.28], [-7.02, -2.86, 34.31], [-0.83, -0.12, 34.12], [-2.02, 1.62, 32.34], [-8.27, -3.23, 32.25], [-7.73, -6.0, 32.09], [-2.94, 4.1, 31.82]], "relaxed_positions_A": [[-5.98, -1.16, 7.11], [-3.99, -2.31, 8.67], [-5.98, -3.46, 10.23], [-3.99, -2.3, 13.38], [-5.98, -1.15, 14.95], [-5.98, -3.46, 16.52], [-5.98, -1.15, 19.68], [-3.99, -2.3, 21.25], [-5.98, -3.46, 22.82], [-4.1, -2.24, 25.94], [-5.98, -1.1, 27.65], [-6.01, -3.59, 29.17], [-7.98, 2.3, 7.11], [-5.98, 1.15, 8.67], [-7.98, -0.0, 10.23], [-5.98, 1.15, 13.38], [-7.98, 2.3, 14.95], [-7.98, 0.0, 16.52], [-7.98, 2.3, 19.68], [-5.98, 1.15, 21.25], [-7.98, 0.0, 22.82], [-5.99, 1.14, 25.9], [-7.98, 2.37, 27.35], [-7.87, 0.19, 29.14], [-3.99, 2.3, 7.11], [-1.99, 1.15, 8.67], [-3.99, -0.0, 10.23], [-2.0, 1.15, 13.38], [-3.99, 2.3, 14.95], [-3.99, 0.0, 16.52], [-3.99, 2.3, 19.68], [-2.0, 1.15, 21.25], [-3.99, 0.0, 22.82], [-2.03, 1.25, 25.94], [-4.06, 2.38, 27.47], [-3.97, 0.09, 29.1], [-5.98, 5.75, 7.11], [-3.99, 4.6, 8.67], [-5.98, 3.45, 10.23], [-3.99, 4.61, 13.38], [-5.98, 5.76, 14.95], [-5.98, 3.46, 16.52], [-5.98, 5.76, 19.68], [-3.99, 4.61, 21.25], [-5.98, 3.46, 22.82], [-4.0, 4.65, 25.86], [-6.01, 5.78, 27.4], [-6.06, 3.53, 28.96], [-7.98, -4.61, 7.11], [-7.98, 4.6, 8.67], [-2.0, 10.36, 10.23], [-7.98, 4.61, 13.38], [-7.98, -4.61, 14.95], [0.0, 0.0, 16.52], [-7.98, -4.61, 19.68], [-7.98, 4.61, 21.25], [0.0, 0.0, 22.82], [-8.05, 4.69, 25.86], [-8.03, -4.58, 27.56], [-0.05, -0.03, 28.95], [-1.99, 5.75, 7.11], [-7.98, -2.31, 8.67], [-2.0, 3.45, 10.23], [-7.98, -2.3, 13.38], [-2.0, 5.76, 14.95], [-2.0, 3.46, 16.52], [-2.0, 5.76, 19.68], [-7.98, -2.3, 21.25], [-2.0, 3.46, 22.82], [-7.98, -2.25, 26.08], [-2.05, 5.83, 27.5], [-2.15, 3.62, 29.15], [-1.99, -1.16, 7.11], [-1.99, 8.06, 8.67], [-3.99, 6.91, 10.23], [-2.0, 8.06, 13.38], [-2.0, -1.15, 14.95], [-3.99, 6.91, 16.52], [-2.0, -1.15, 19.68], [-2.0, 8.06, 21.25], [-3.99, 6.91, 22.82], [-2.0, 8.07, 25.87], [-2.04, -1.11, 27.39], [-4.03, 6.98, 28.97], [-5.37, 7.1, 43.34], [-6.08, -2.84, 43.17], [-6.62, 0.01, 43.3], [-4.38, -0.77, 43.01], [-5.68, 0.98, 41.24], [-2.97, -2.13, 40.97], [-3.43, 0.27, 41.06], [-5.61, -1.68, 40.76], [-7.15, 1.38, 39.06], [-4.79, 0.09, 38.8], [-4.32, -2.34, 38.81], [-7.06, -1.3, 38.53], [-3.39, -1.29, 36.85], [-5.67, -2.69, 36.56], [-6.14, -0.26, 36.56], [-5.31, 6.39, 36.3], [-4.87, -0.9, 34.6], [-4.53, 8.2, 34.37], [-3.07, 0.64, 34.32], [-4.83, -3.58, 34.09], [-6.05, -1.82, 32.38], [-4.34, 0.22, 32.18], [-3.79, -2.64, 32.13], [-7.05, 0.64, 31.89], [-8.36, -1.54, 43.34], [-3.08, 5.8, 43.17], [-3.63, 8.65, 43.3], [-9.37, 0.96, 43.01], [-2.69, 9.62, 41.24], [-7.96, -0.41, 40.97], [-8.42, 2.0, 41.06], [-2.61, 6.96, 40.76], [-2.16, -0.34, 39.06], [-1.8, 8.73, 38.8], [-1.33, 6.3, 38.81], [-4.07, 7.34, 38.53], [-8.37, 0.44, 36.85], [-2.67, 5.95, 36.56], [-3.14, 8.38, 36.56], [-8.31, -2.24, 36.3], [-1.87, 7.73, 34.61], [-7.53, -0.44, 34.35], [-8.05, 2.38, 34.32], [-1.86, 5.05, 34.11], [-3.05, 6.8, 32.37], [-9.33, 1.96, 32.23], [-8.78, -0.92, 32.16], [-2.04, -1.09, 31.99], [-4.37, 1.92, 43.34], [-7.07, 2.34, 43.17], [-7.62, 5.2, 43.3], [-5.38, 4.42, 43.01], [-6.68, 6.16, 41.24], [-3.97, 3.05, 40.97], [-4.43, 5.46, 41.06], [-6.6, 3.51, 40.76], [-6.15, -3.8, 39.06], [-5.79, 5.27, 38.8], [-5.32, 2.85, 38.81], [-8.06, 3.88, 38.53], [-4.38, 3.89, 36.85], [-6.66, 2.49, 36.55], [-7.14, 4.92, 36.57], [-4.32, 1.21, 36.29], [-5.88, 4.28, 34.61], [-3.55, 3.02, 34.33], [-4.07, 5.82, 34.33], [-5.85, 1.6, 34.06], [-7.05, 3.36, 32.34], [-5.31, 5.38, 32.22], [-4.78, 2.57, 32.1], [-6.0, -4.51, 31.87], [-9.36, 3.64, 43.34], [-2.09, 0.61, 43.17], [-2.63, 3.47, 43.3], [-8.37, -4.22, 43.01], [-1.69, 4.43, 41.24], [-6.96, -5.59, 40.97], [-7.42, -3.18, 41.06], [-1.62, 1.78, 40.76], [-3.16, 4.84, 39.06], [-0.8, 3.55, 38.8], [-0.33, 1.12, 38.81], [-3.07, 2.16, 38.53], [-7.38, -4.75, 36.85], [-1.67, 0.76, 36.57], [-2.15, 3.2, 36.57], [-9.3, 2.94, 36.29], [-0.89, 2.55, 34.63], [-6.54, -5.6, 34.31], [-7.05, -2.83, 34.35], [-0.85, -0.12, 34.11], [-2.03, 1.61, 32.38], [-8.31, -3.25, 32.26], [-7.74, -6.05, 32.12], [-2.99, 4.06, 31.89]], "largest_force_eV_per_A": 0.03}, "run_times": ["structure search with the learned potential PET-MAD and D3 (180 atoms): 277 s on 16 vCPUs (AMD EPYC).", "r²SCAN+rVV10 potentials and edges of a bulk crystal in our DFT code (6 atoms): 5 s on 16 vCPUs (AMD EPYC).", "HSE06 band edges of a bulk crystal in our DFT code (6 atoms): 9 s on 16 vCPUs (AMD EPYC).", "r²SCAN+rVV10 relaxation of a slab in our DFT code, 3 runs (84 to 180 atoms): 43 to 823 s each on 16 vCPUs (AMD EPYC).", "r²SCAN+rVV10 single point of a slab in our DFT code (180 atoms): 779 s on 60 vCPUs (Intel Xeon).", "r²SCAN+rVV10 single point of a slab in our DFT code, 2 runs (84 to 96 atoms): 91 to 127 s each on 16 vCPUs (AMD EPYC)."]}